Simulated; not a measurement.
{"material": "I4/mmm HfH₂(101) on C2/c Nb₂O₅(001)", "family": "metals on semiconductors and insulators", "design": {"substrate": "Nb2O5", "film": "HfH2", "fit": 1}, "method": "One abrupt interface between two stoichiometric slabs in vacuum, at 0 K, with the film strained to the substrate. Indices are on the axes of each space group's standard setting. Each crystal was relaxed beforehand in r²SCAN+rVV10 in VASP. The learned potential PET-MAD ranked its faces and endings, and with D3 chose the arrangement, and but for magnetic metals and some other magnets set the film's thinning and inner displacements and each slab's far face, which DFT holds as they are. r²SCAN+rVV10 in our DFT code (PAW, 480 eV, dipole correction) relaxed up to 6 Å on each side of the interface, and the same atoms of each slab alone, for up to three pairs of endings. The values are those of the pair with the highest work of separation less the cost of its two cuts, which is the potential's less what the bare slabs gain in DFT. Band edges are those of the unstrained bulk crystals in HSE06, plus any spin–orbit shift from r²SCAN in VASP, lined up by the atoms' potentials in each slab's middle, and followed to the interface along any field there.", "check_against_measurements": {"summary": "The barriers were compared with published measurements on 249 pairs, whatever face was measured and with a pair's two barriers related by its measured gap, and were 0.45 eV off for electrons and 0.53 for holes (root mean square), with the largest misses on wide gaps. Their differences between two substrates under one metal beat predicting none, though for electrons only narrowly without the gaps of over 5 eV, but those between two metals on one substrate didn't: they were 0.44 eV off against 0.38, though 70% of those measured at 0.2 eV or more had the right sign. The works were compared with those of 62 pairs, mostly from liquid drops on ceramics or glass and then raised by 28% (the median by which the solid metals' calculated surface energies exceed their liquids' measured surface tensions), and were 0.76 J/m² too high on average, most of all on nitrides, SiC and diamond, and their differences were worse than predicting none (1.04 against 0.54 J/m²). The dipole is unchecked. Where two metals' barriers were calculated to differ by 0.65 eV or more, the measured difference was typically a third of that, so a ranking of metals is the calculation's, and may not hold in real contacts. The 25 electron barriers that were calculated at 0.6 eV or less, with 1.5 eV or more for holes, were 0.5 eV too low on average. About a fifth of the library was added after this comparison: most of its magnets, ordered alloys and semimetals, every crystal of over 24 atoms, and those with Pr, Nd or a noble gas. Eleven electron barriers with those metals, seven of them Cr's, were then 0.77 eV off, or 0.43 without Cr on BN, which was 2.2 eV too low. Three more were stopped unfinished.", "properties": {"electron barrier": {"bar": "missed, with an error in a change of substrate of 0.63 eV, against a bar of 0.40 and 1.31 for predicting no change", "least_change_taken_as_resolved": "0.65 eV"}, "hole barrier": {"bar": "missed, with an error in a change of substrate of 0.80 eV, against a bar of 0.40 and 1.71 for predicting no change", "least_change_taken_as_resolved": "0.8 eV"}}, "failed": {"a barrier's change between two metals on one substrate": "an error of 0.44 eV, against a bar of 0.40 and 0.38 for predicting no change", "work of separation": "an error in a change of 1.04 J/m², against a bar of 0.45 and 0.54 for predicting no change"}}, "known_limit": "Against measurements of liquid metals on crystals with a gap, this method's works of separation did worse than predicting no change. They are those of ideal, clean faces, and can be many times the measured ones, above all on diamond, SiC and nitrides. Our DFT code often warns that a k-mesh, which is shifted off Γ, lacks the crystal's symmetry. For 107 bulk crystals with that warning, the HSE06 gaps were within 0.1 eV of VASP's. Its effect on the slabs is untested.", "warnings": ["Nothing tests how far the two crystals would react in time, or whether this interface could be grown. Other faces, endings or oxygen contents can give very different values."], "caution": "Some of these results are doubtful; see the notes after them.", "substrate": {"formula": "Nb2O5", "space_group": "C2/c", "lattice_lengths_A": [12.77, 4.868, 5.545], "face": "(001)", "cells_in_the_ending": 1, "outer_planes_before_relaxing": "O, O at 0.9 Å, Nb₂O at 1.5 Å, O at 2.2 Å", "on_the_relaxed_bare_face": "each element's outermost atom lies at a depth of 0.0 Å for O and 1.4 Å for Nb", "hse06_gap_eV": 4.11, "r2scan_rvv10_gap_without_spin_orbit_coupling_eV": 3.09, "spin_orbit_coupling_included": true, "bare_ionisation_energy_eV": 8.95, "bare_electron_affinity_eV": 4.84}, "film": {"formula": "HfH2", "space_group": "I4/mmm", "lattice_lengths_A": [3.45, 3.45, 4.309], "face": "(101)", "cells_in_the_ending": 1, "outer_planes_before_relaxing": "H, Hf at 0.7 Å, H at 1.3 Å, H at 2.7 Å", "on_the_relaxed_bare_face": "each element's outermost atom lies at a depth of 0.0 Å for H and 0.9 Å for Hf", "note": "The lattice lengths are the unstrained crystal's, and the bare levels the strained film's.", "bare_work_function_eV": 3.84}, "fit": "10 cells of HfH₂(101) on 3 of Nb₂O₅(001), with [010] along [1-10], in 93.2 Å² and 267 atoms; the film is strained by −0.8% and −1.3% in the plane and +1.4% along its normal", "values": {"electron_barrier_eV": 0.26, "hole_barrier_eV": 3.84, "work_of_separation_J_per_m2": 1.47, "shortest_distance_across_A": 2.03, "interface_dipole_eV": -1.26}, "standard_errors": {"electron_barrier_eV": 0.2, "hole_barrier_eV": 0.2, "interface_dipole_eV": 0.2}, "definitions": {"electron_barrier_eV": "The substrate's conduction edge less the Fermi level.", "hole_barrier_eV": "The Fermi level less the substrate's valence edge.", "work_of_separation_J_per_m2": "The energy to part the interface into two relaxed slabs, with the film still strained.", "shortest_distance_across_A": "The shortest distance between an atom of the substrate and one of the film.", "interface_dipole_eV": "How far joining raises the film's levels against the substrate's, from where a common vacuum level puts them.", "standard_errors": "Rough allowances for tied endings, a field in a slab, charge in r²SCAN's bands or a semimetal's gap on the k-mesh. They aren't statistical, and leave out the method's own error."}, "search": ["the learned potential PET-MAD, with D3's dispersion, relaxed 32 placings, and has a work of separation of 1.57 J/m² for this one", "Nb₂O₅ ends, before relaxing and in one cell of its face, in O, O at 0.9 Å, Nb₂O at 1.5 Å, O at 2.2 Å", "HfH₂ ends, before relaxing and in one cell of its face, in H, Hf at 0.7 Å, H at 1.3 Å, H at 2.7 Å"], "other_endings": [], "bonding": "shortest distance across 2.03 Å (Hf–O, the film's atom first); contacts within 1.17 times their covalent radii and 0.7 Å of both atoms' shortest: Hf–O 12.9 per nm² at 2.03–2.39 Å", "structure": {"cell_A": [[2.434, 6.385, 0.0], [-12.17, 6.385, 0.0], [0.0, 0.0, 43.2]], "symbols": "O O Nb O Nb O O O O Nb O Nb O O O O Nb O Nb O O O O Nb O Nb O O O O Nb O Nb O O O O Nb O Nb O O O O Nb O Nb O O O O Nb O Nb O O O O Nb O Nb O O O O Nb O Nb O O O O Nb O Nb O O O O Nb O Nb O O O O Nb O Nb O O O O Nb O Nb O O O O Nb O Nb O O O O Nb O Nb O O O O Nb O Nb O O O O Nb O Nb O O O O Nb O Nb O O O O Nb O Nb O O O O Nb O Nb O O H Hf H H Hf H H Hf H H Hf H H Hf H H Hf H H Hf H H Hf H H Hf H H Hf H H Hf H H Hf H H Hf H H Hf H H Hf H H Hf H H Hf H H Hf H H Hf H H Hf H H Hf H H Hf H H Hf H H Hf H H Hf H H Hf H H Hf H H Hf H H Hf H H Hf H H Hf H H Hf H H Hf H H Hf H H Hf H H Hf H H Hf H H Hf H H Hf H H Hf H", "substrate_atoms": 147, "positions_from_the_learned_potential_A": [[-2.63, 6.71, 6.71], [-5.02, 7.81, 7.66], [-3.57, 6.46, 8.1], [-6.46, 10.93, 7.86], [-6.08, 9.13, 8.45], [-7.66, 8.3, 9.01], [-9.43, 12.18, 9.41], [-5.17, 9.39, 9.95], [-4.55, 6.79, 10.36], [-10.92, 5.74, 10.97], [-7.8, 10.35, 10.95], [-3.62, 8.52, 11.04], [-6.95, 7.55, 11.67], [-7.58, 5.05, 12.18], [-4.59, 8.55, 12.54], [-10.09, 6.04, 13.05], [-8.56, 5.02, 13.7], [-6.82, 9.63, 13.7], [-6.13, 7.84, 13.7], [-2.79, 6.82, 14.35], [-7.03, 4.31, 14.86], [-5.14, 7.83, 15.22], [-9.38, 5.32, 15.73], [-8.48, 10.69, 16.37], [-7.79, 8.91, 16.38], [-3.61, 7.12, 16.38], [-9.38, 12.49, 17.03], [-5.14, 9.98, 17.54], [-4.59, 7.11, 17.89], [-7.65, 10.99, 18.4], [-6.13, 9.97, 19.05], [-6.82, 8.19, 19.06], [-6.13, 6.4, 19.06], [-7.65, 5.38, 19.71], [-4.62, 9.28, 20.22], [-5.2, 6.4, 20.64], [-6.99, 10.25, 21.15], [-3.58, 9.17, 21.7], [-2.9, 7.42, 21.66], [-8.45, 5.66, 21.65], [-6.97, 4.63, 22.47], [-5.16, 8.36, 22.82], [-9.37, 5.65, 23.33], [-7.7, 9.49, 23.76], [-6.21, 8.49, 24.25], [-6.64, 6.68, 24.88], [-8.46, 11.44, 24.25], [-5.19, 9.97, 24.97], [-7.53, 10.9, 25.98], [-7.5, 6.71, 6.71], [-9.89, 7.81, 7.66], [-8.43, 6.46, 8.1], [0.84, 4.54, 7.86], [-10.95, 9.13, 8.45], [-0.36, 1.91, 9.01], [-2.13, 5.8, 9.41], [-10.04, 9.39, 9.95], [-9.42, 6.79, 10.36], [-1.18, 5.74, 10.97], [-0.5, 3.96, 10.95], [-8.49, 8.52, 11.04], [0.35, 1.17, 11.67], [-10.02, 11.44, 12.18], [-9.46, 8.55, 12.54], [-0.35, 6.04, 13.05], [1.18, 5.02, 13.7], [0.49, 3.24, 13.7], [-11.0, 7.84, 13.7], [-7.65, 6.82, 14.35], [-9.46, 10.7, 14.86], [-10.01, 7.83, 15.22], [0.35, 5.32, 15.73], [-1.18, 4.3, 16.37], [-0.49, 2.52, 16.38], [-8.48, 7.12, 16.38], [-2.08, 6.1, 17.03], [-10.01, 9.98, 17.54], [-9.46, 7.11, 17.89], [-0.35, 4.6, 18.4], [1.18, 3.58, 19.05], [0.49, 1.8, 19.06], [-11.0, 6.4, 19.06], [-10.09, 11.77, 19.71], [-9.5, 9.24, 20.27], [-10.02, 6.37, 20.63], [0.37, 3.95, 21.13], [-8.51, 9.22, 21.75], [-7.78, 7.44, 21.87], [1.28, 5.8, 21.61], [-9.35, 11.06, 22.52], [-9.94, 8.53, 23.11], [0.49, 5.85, 23.31], [-0.19, 3.35, 23.76], [-11.02, 8.79, 24.53], [-11.4, 6.82, 24.71], [-1.18, 5.45, 24.13], [-9.95, 10.28, 25.4], [-0.29, 5.62, 26.0], [-0.2, 0.32, 6.71], [-2.59, 1.42, 7.66], [1.3, 6.46, 8.1], [-4.03, 4.54, 7.86], [-3.65, 2.75, 8.45], [-2.79, 8.3, 9.01], [-7.0, 5.8, 9.41], [-2.74, 3.0, 9.95], [0.32, 6.79, 10.36], [-6.05, 5.74, 10.97], [-5.37, 3.96, 10.95], [-1.18, 2.14, 11.04], [-2.08, 7.55, 11.67], [-2.71, 5.05, 12.18], [-2.16, 2.17, 12.54], [-5.22, 6.04, 13.05], [-3.69, 5.02, 13.7], [-4.38, 3.24, 13.7], [-1.26, 7.84, 13.7], [-0.35, 0.44, 14.35], [-2.16, 4.31, 14.86], [-2.71, 1.45, 15.22], [-4.52, 5.32, 15.73], [-6.04, 4.3, 16.37], [-2.92, 8.91, 16.38], [-1.18, 0.74, 16.38], [-6.95, 6.1, 17.03], [-2.71, 3.59, 17.54], [0.28, 7.11, 17.89], [-5.22, 4.6, 18.4], [-3.69, 3.58, 19.05], [-1.95, 8.19, 19.06], [-1.26, 6.4, 19.06], [-2.79, 5.38, 19.71], [-2.16, 2.9, 20.29], [-0.25, 6.45, 20.63], [-4.51, 3.88, 21.1], [-1.16, 2.95, 21.77], [-0.43, 1.16, 21.78], [-3.72, 5.7, 21.69], [-2.0, 4.86, 22.42], [-2.55, 2.41, 23.12], [-4.62, 5.65, 23.29], [-5.31, 3.03, 23.6], [-3.64, 2.7, 24.57], [-1.8, 7.14, 24.41], [-6.13, 4.81, 24.37], [-2.25, 4.18, 25.16], [-4.69, 4.19, 25.49], [-2.99, 8.86, 36.49], [-1.24, 8.21, 35.66], [-4.55, 9.45, 34.95], [-1.0, 8.12, 33.64], [-4.33, 9.37, 32.88], [-2.56, 8.71, 32.19], [-4.18, 9.34, 30.85], [-2.4, 8.63, 30.21], [-0.66, 7.95, 29.46], [-2.26, 8.54, 28.19], [-3.74, 7.29, 27.62], [-3.87, 9.11, 26.85], [-8.1, 10.77, 36.49], [-6.35, 10.12, 35.66], [-9.66, 11.37, 34.95], [-6.11, 10.03, 33.64], [-9.44, 11.28, 32.88], [-7.67, 10.62, 32.19], [-9.27, 11.18, 30.86], [-7.48, 10.57, 30.12], [-5.73, 9.94, 29.35], [-7.35, 10.55, 28.16], [-8.82, 9.39, 27.15], [-9.06, 11.24, 27.54], [-7.37, 5.03, 36.49], [-5.62, 4.38, 35.66], [-8.93, 5.62, 34.95], [-5.38, 4.29, 33.64], [-8.71, 5.54, 32.88], [-6.94, 4.87, 32.19], [-8.56, 5.51, 30.84], [-6.8, 4.86, 30.1], [-5.02, 4.14, 29.54], [-6.72, 4.87, 28.06], [-5.65, 10.01, 27.07], [-8.21, 5.64, 26.66], [-4.21, 5.66, 36.49], [-2.46, 5.01, 35.66], [-5.77, 6.26, 34.95], [-2.22, 4.92, 33.64], [-5.55, 6.18, 32.88], [-3.77, 5.51, 32.19], [-5.39, 6.14, 30.84], [-3.6, 5.42, 30.17], [-1.88, 4.7, 29.41], [-3.46, 5.3, 28.12], [-4.96, 4.08, 27.49], [-5.03, 6.07, 26.83], [-0.32, 0.56, 36.49], [-10.73, 6.29, 35.66], [-1.88, 1.15, 34.95], [-10.5, 6.2, 33.64], [-1.66, 1.07, 32.88], [0.12, 0.4, 32.19], [-1.51, 0.95, 30.86], [-11.9, 6.67, 30.21], [-10.13, 6.09, 29.42], [-11.85, 6.56, 28.17], [1.28, 5.24, 27.29], [-1.17, 0.87, 26.71], [-9.32, 7.58, 36.49], [-7.57, 6.93, 35.66], [-10.88, 8.18, 34.95], [-7.33, 6.84, 33.64], [-10.66, 8.09, 32.88], [-8.89, 7.43, 32.19], [-10.48, 8.0, 30.86], [-8.71, 7.4, 30.09], [-6.95, 6.77, 29.34], [-8.58, 7.5, 27.98], [-9.97, 6.13, 27.41], [-10.34, 8.04, 26.57], [-6.16, 8.22, 36.49], [-4.4, 7.57, 35.66], [-7.72, 8.82, 34.95], [-4.17, 7.48, 33.64], [-7.5, 8.73, 32.88], [-5.72, 8.07, 32.19], [-7.34, 8.69, 30.83], [-5.59, 8.06, 30.13], [-3.81, 7.34, 29.55], [-5.52, 8.14, 28.06], [-6.8, 6.81, 27.14], [-7.05, 8.63, 26.39], [-2.26, 3.11, 36.49], [-0.51, 2.46, 35.66], [-3.82, 3.71, 34.95], [-0.27, 2.37, 33.64], [-3.6, 3.62, 32.88], [-1.83, 2.96, 32.19], [-3.44, 3.54, 30.87], [-1.7, 2.85, 30.18], [0.1, 2.2, 29.58], [-1.67, 2.68, 28.15], [-0.6, 7.67, 27.4], [-3.27, 3.13, 26.88], [0.9, 3.75, 36.49], [-9.52, 9.48, 35.66], [-0.66, 4.35, 34.95], [-9.28, 9.39, 33.64], [-0.44, 4.26, 32.88], [1.34, 3.6, 32.19], [-0.27, 4.15, 30.86], [-10.65, 9.89, 30.16], [-8.89, 9.3, 29.31], [-10.6, 9.79, 28.07], [0.12, 2.03, 27.64], [-0.1, 3.17, 26.18], [-1.05, 6.3, 36.49], [0.71, 5.65, 35.66], [-2.61, 6.9, 34.95], [0.94, 5.56, 33.64], [-2.39, 6.81, 32.88], [-0.61, 6.15, 32.19], [-2.21, 6.72, 30.86], [-0.46, 6.02, 30.15], [1.33, 5.37, 29.4], [-0.42, 5.82, 28.22], [-1.78, 4.51, 27.2], [-2.17, 6.56, 26.82]], "relaxed_positions_A": [[-2.63, 6.71, 6.71], [-5.02, 7.81, 7.66], [-3.57, 6.46, 8.1], [-6.46, 10.93, 7.86], [-6.08, 9.13, 8.45], [-7.66, 8.3, 9.01], [-9.43, 12.18, 9.41], [-5.17, 9.39, 9.95], [-4.55, 6.79, 10.36], [-10.92, 5.74, 10.97], [-7.8, 10.35, 10.95], [-3.62, 8.52, 11.04], [-6.95, 7.55, 11.67], [-7.58, 5.05, 12.18], [-4.59, 8.55, 12.54], [-10.09, 6.04, 13.05], [-8.56, 5.02, 13.7], [-6.82, 9.63, 13.7], [-6.13, 7.84, 13.7], [-2.79, 6.82, 14.35], [-7.03, 4.31, 14.86], [-5.14, 7.83, 15.22], [-9.38, 5.32, 15.73], [-8.48, 10.69, 16.37], [-7.79, 8.91, 16.38], [-3.61, 7.12, 16.38], [-9.38, 12.49, 17.03], [-5.14, 9.98, 17.54], [-4.59, 7.11, 17.89], [-7.65, 10.99, 18.4], [-6.13, 9.97, 19.05], [-6.82, 8.19, 19.06], [-6.13, 6.4, 19.06], [-7.65, 5.38, 19.71], [-4.62, 9.29, 20.22], [-5.18, 6.43, 20.6], [-6.99, 10.26, 21.12], [-3.58, 9.15, 21.71], [-2.89, 7.41, 21.62], [-8.48, 5.62, 21.72], [-6.98, 4.6, 22.46], [-5.15, 8.34, 22.79], [-9.38, 5.65, 23.35], [-7.67, 9.5, 23.74], [-6.22, 8.43, 24.22], [-6.67, 6.61, 24.86], [-8.51, 11.45, 24.33], [-5.23, 9.94, 24.95], [-7.5, 10.84, 25.95], [-7.5, 6.71, 6.71], [-9.89, 7.81, 7.66], [-8.43, 6.46, 8.1], [0.84, 4.54, 7.86], [-10.95, 9.13, 8.45], [-0.36, 1.91, 9.01], [-2.13, 5.8, 9.41], [-10.04, 9.39, 9.95], [-9.42, 6.79, 10.36], [-1.18, 5.74, 10.97], [-0.5, 3.96, 10.95], [-8.49, 8.52, 11.04], [0.35, 1.17, 11.67], [-10.02, 11.44, 12.18], [-9.46, 8.55, 12.54], [-0.35, 6.04, 13.05], [1.18, 5.02, 13.7], [0.49, 3.24, 13.7], [-11.0, 7.84, 13.7], [-7.65, 6.82, 14.35], [-9.46, 10.7, 14.86], [-10.01, 7.83, 15.22], [0.35, 5.32, 15.73], [-1.18, 4.3, 16.37], [-0.49, 2.52, 16.38], [-8.48, 7.12, 16.38], [-2.08, 6.1, 17.03], [-10.01, 9.98, 17.54], [-9.46, 7.11, 17.89], [-0.35, 4.6, 18.4], [1.18, 3.58, 19.05], [0.49, 1.8, 19.06], [-11.0, 6.4, 19.06], [-10.09, 11.77, 19.71], [-9.51, 9.26, 20.26], [-10.02, 6.39, 20.59], [0.35, 3.96, 21.1], [-8.52, 9.19, 21.77], [-7.77, 7.42, 21.84], [1.34, 5.74, 21.62], [-9.37, 11.09, 22.48], [-9.89, 8.56, 23.07], [0.51, 5.91, 23.3], [-0.19, 3.39, 23.68], [-11.07, 8.75, 24.46], [-11.55, 6.89, 24.44], [-1.18, 5.52, 24.05], [-9.95, 10.28, 25.39], [-0.29, 5.72, 25.98], [-0.2, 0.32, 6.71], [-2.59, 1.42, 7.66], [1.3, 6.46, 8.1], [-4.03, 4.54, 7.86], [-3.65, 2.75, 8.45], [-2.79, 8.3, 9.01], [-7.0, 5.8, 9.41], [-2.74, 3.0, 9.95], [0.32, 6.79, 10.36], [-6.05, 5.74, 10.97], [-5.37, 3.96, 10.95], [-1.18, 2.14, 11.04], [-2.08, 7.55, 11.67], [-2.71, 5.05, 12.18], [-2.16, 2.17, 12.54], [-5.22, 6.04, 13.05], [-3.69, 5.02, 13.7], [-4.38, 3.24, 13.7], [-1.26, 7.84, 13.7], [-0.35, 0.44, 14.35], [-2.16, 4.31, 14.86], [-2.71, 1.45, 15.22], [-4.52, 5.32, 15.73], [-6.04, 4.3, 16.37], [-2.92, 8.91, 16.38], [-1.18, 0.74, 16.38], [-6.95, 6.1, 17.03], [-2.71, 3.59, 17.54], [0.28, 7.11, 17.89], [-5.22, 4.6, 18.4], [-3.69, 3.58, 19.05], [-1.95, 8.19, 19.06], [-1.26, 6.4, 19.06], [-2.79, 5.38, 19.71], [-2.19, 2.91, 20.29], [-0.25, 6.44, 20.57], [-4.52, 3.89, 21.08], [-1.17, 2.89, 21.78], [-0.42, 1.13, 21.69], [-3.72, 5.67, 21.7], [-2.01, 4.87, 22.38], [-2.51, 2.39, 23.13], [-4.65, 5.66, 23.25], [-5.31, 3.02, 23.6], [-3.58, 2.75, 24.63], [-1.86, 7.15, 24.34], [-6.16, 4.75, 24.38], [-2.2, 4.24, 25.13], [-4.62, 4.3, 25.43], [-3.1, 8.83, 36.44], [-1.34, 8.18, 35.61], [-4.66, 9.42, 34.9], [-1.11, 8.09, 33.58], [-4.44, 9.34, 32.83], [-2.66, 8.68, 32.13], [-4.23, 9.3, 30.79], [-2.41, 8.58, 30.13], [-0.68, 7.9, 29.35], [-2.28, 8.55, 28.12], [-3.73, 7.3, 27.58], [-3.88, 9.11, 26.77], [-8.21, 10.74, 36.44], [-6.45, 10.09, 35.61], [-9.77, 11.34, 34.9], [-6.22, 10.0, 33.58], [-9.55, 11.25, 32.83], [-7.77, 10.59, 32.13], [-9.32, 11.13, 30.78], [-7.52, 10.51, 30.08], [-5.77, 9.89, 29.32], [-7.36, 10.44, 28.12], [-8.82, 9.3, 27.13], [-9.07, 11.17, 27.43], [-7.48, 5.0, 36.44], [-5.72, 4.35, 35.61], [-9.04, 5.59, 34.9], [-5.49, 4.26, 33.58], [-8.82, 5.51, 32.83], [-7.04, 4.84, 32.13], [-8.62, 5.48, 30.79], [-6.84, 4.82, 30.05], [-5.07, 4.11, 29.47], [-6.75, 4.81, 28.02], [-5.66, 9.98, 27.0], [-8.26, 5.64, 26.61], [-4.31, 5.63, 36.44], [-2.56, 4.98, 35.61], [-5.87, 6.23, 34.9], [-2.32, 4.9, 33.58], [-5.65, 6.15, 32.83], [-3.88, 5.48, 32.13], [-5.44, 6.1, 30.79], [-3.63, 5.36, 30.12], [-1.89, 4.66, 29.34], [-3.47, 5.3, 28.05], [-4.98, 4.06, 27.42], [-5.02, 6.09, 26.76], [-0.42, 0.53, 36.44], [-10.84, 6.26, 35.61], [-1.98, 1.12, 34.9], [-10.6, 6.17, 33.58], [-1.76, 1.04, 32.83], [0.02, 0.38, 32.13], [-1.57, 0.91, 30.8], [-11.94, 6.62, 30.14], [-10.17, 6.02, 29.4], [-11.88, 6.48, 28.13], [1.34, 5.25, 27.15], [-1.12, 0.87, 26.59], [-9.42, 7.55, 36.44], [-7.67, 6.9, 35.61], [-10.98, 8.15, 34.9], [-7.43, 6.81, 33.58], [-10.76, 8.06, 32.83], [-8.99, 7.4, 32.13], [-10.56, 7.96, 30.81], [-8.76, 7.36, 30.03], [-7.0, 6.73, 29.3], [-8.59, 7.42, 27.97], [-10.01, 6.02, 27.39], [-10.3, 7.92, 26.48], [-6.26, 8.19, 36.44], [-4.51, 7.54, 35.61], [-7.82, 8.79, 34.9], [-4.27, 7.45, 33.58], [-7.6, 8.7, 32.83], [-5.82, 8.04, 32.13], [-7.4, 8.64, 30.78], [-5.62, 8.01, 30.06], [-3.85, 7.3, 29.5], [-5.55, 8.1, 28.01], [-6.82, 6.77, 27.04], [-7.1, 8.57, 26.34], [-2.37, 3.08, 36.44], [-0.61, 2.43, 35.61], [-3.92, 3.68, 34.9], [-0.38, 2.34, 33.58], [-3.71, 3.59, 32.83], [-1.93, 2.93, 32.13], [-3.48, 3.5, 30.81], [-1.72, 2.8, 30.11], [0.05, 2.15, 29.47], [-1.63, 2.62, 28.04], [-0.62, 7.62, 27.22], [-3.26, 3.17, 26.87], [0.8, 3.72, 36.44], [-9.62, 9.45, 35.61], [-0.76, 4.32, 34.9], [-9.38, 9.36, 33.58], [-0.54, 4.23, 32.83], [1.23, 3.57, 32.13], [-0.33, 4.11, 30.79], [-10.7, 9.84, 30.09], [-8.92, 9.26, 29.26], [-10.6, 9.77, 27.98], [0.19, 1.95, 27.52], [-0.09, 3.29, 26.21], [-1.15, 6.27, 36.44], [0.6, 5.62, 35.61], [-2.71, 6.87, 34.9], [0.84, 5.53, 33.58], [-2.49, 6.78, 32.83], [-0.71, 6.12, 32.13], [-2.26, 6.69, 30.82], [-0.51, 5.99, 30.07], [1.29, 5.32, 29.32], [-0.39, 5.8, 28.16], [-1.71, 4.45, 27.13], [-2.23, 6.51, 26.75]], "largest_force_eV_per_A": 0.049}, "notes_on_the_results": {"warnings": ["The Fermi level has reached r²SCAN's own conduction band, whose carriers hold it back, so the barriers are less sure. The edges are read just behind the relaxed atoms."]}, "run_times": ["structure search with the learned potential PET-MAD and D3 (267 atoms): 666 s on 16 vCPUs (AMD EPYC).", "r²SCAN+rVV10 potentials and edges of a bulk crystal in our DFT code (14 atoms): 8 s on 16 vCPUs (Intel Xeon).", "HSE06 band edges of a bulk crystal in our DFT code (14 atoms): 19 s on 16 vCPUs (Intel Xeon).", "r²SCAN+rVV10 relaxation of a slab in our DFT code, 4 runs (120 to 267 atoms): 254 to 4,128 s each on 16 vCPUs (Intel Xeon).", "r²SCAN+rVV10 single point of a slab in our DFT code, 2 runs (147 to 267 atoms): 159 to 669 s each on 60 vCPUs (Intel Xeon).", "r²SCAN+rVV10 single point of a slab in our DFT code (120 atoms): 222 s on 16 vCPUs (AMD EPYC)."]}